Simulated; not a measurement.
{"material": "R-3c CaCO₃(21-34) on P-1 In₄Sn₃O₁₂(100)", "family": "junctions of semiconductors and insulators", "design": {"substrate": "In4Sn3O12", "film": "CaCO3", "fit": 1}, "method": "One abrupt interface between two stoichiometric slabs in vacuum, at 0 K, with the film strained to the substrate. Indices are on the axes of each space group's standard setting. Each crystal was relaxed beforehand in r²SCAN+rVV10 in VASP. The learned potential PET-MAD ranked its faces and endings, and with D3 chose the arrangement, and but for magnetic metals and some other magnets set the film's thinning and inner displacements and each slab's far face, which DFT holds as they are. r²SCAN+rVV10 in our DFT code (PAW, 480 eV, dipole correction) relaxed up to 6 Å on each side of the interface, and the same atoms of each slab alone, for up to three pairs of endings. The values are those of the pair with the highest work of separation less the cost of its two cuts, which is the potential's less what the bare slabs gain in DFT. Band edges are those of the unstrained bulk crystals in HSE06, plus any spin–orbit shift from r²SCAN in VASP, lined up by the atoms' potentials in each slab's middle, and followed to the interface along any field there.", "check_against_measurements": {"summary": "The valence offsets were compared with published measurements on 103 pairs, whatever face was measured, and the conduction offsets on 40, many of them derived from measured gaps. They were 0.91 and 0.93 eV off (root mean square). Half of the valence offsets were within 0.38 eV, but 19 missed by over 1 eV, and the worst by 3.9 eV. Sorted afterwards, those with a face that is said to be made neutral by a partly filled plane, or with a warning of a field, did no better than predicting no change, and those with a gap of over 6 eV were about 1.2 eV off. The work and the dipole are unchecked. About a fifth of the library was added after this comparison: most of its magnets, ordered alloys and semimetals, every crystal of over 24 atoms, and those with Pr, Nd or a noble gas.", "properties": {"valence offset": {"bar": "missed, with a mean error in a change of 0.92 eV, against a bar of 0.35 and 1.76 for predicting no change", "least_change_taken_as_resolved": "0.95 eV"}, "conduction offset": {"bar": "missed, with a mean error in a change of 0.70 eV, against a bar of 0.35 and 1.42 for predicting no change", "least_change_taken_as_resolved": "0.95 eV"}}}, "known_limit": "Our DFT code often warns that a k-mesh, which is shifted off Γ, lacks the crystal's symmetry. For 107 bulk crystals with that warning, the HSE06 gaps were within 0.1 eV of VASP's. Its effect on the slabs is untested.", "warnings": ["Only those faces of In₄Sn₃O₁₂ that have small cells were tried, so it may have one of lower energy.", "In₄Sn₃O₁₂ is an ordered cell, which stands for a crystal whose mixed atoms are usually disordered.", "Nothing tests how far the two crystals would react in time, or whether this interface could be grown. Other faces, endings or oxygen contents can give very different values."], "caution": "Some of these results are doubtful; see the notes after them.", "substrate": {"formula": "In4Sn3O12", "space_group": "P-1", "lattice_lengths_A": [6.178, 6.266, 12.492], "face": "(100)", "cells_in_the_ending": 1, "outer_planes_before_relaxing": "InSnO₄, In₂O₂ at 0.7 Å, SnO₂ at 1.5 Å, InO at 1.9 Å", "on_the_relaxed_bare_face": "each element's outermost atom lies at a depth of 0.0 Å for O, 0.4 Å for In and 0.5 Å for Sn", "hse06_gap_eV": 2.78, "r2scan_rvv10_gap_without_spin_orbit_coupling_eV": 1.78, "spin_orbit_coupling_included": true, "bare_ionisation_energy_eV": 7.98, "bare_electron_affinity_eV": 5.2}, "film": {"formula": "CaCO3", "space_group": "R-3c", "lattice_lengths_A": [5.006, 5.006, 16.782], "face": "(21-34)", "cells_in_the_ending": 1, "outer_planes_before_relaxing": "O, O at 0.4 Å, O at 0.8 Å, Ca₂C₂ at 1.2 Å", "on_the_relaxed_bare_face": "each element's outermost atom lies at a depth of 0.0 Å for O, 0.6 Å for C and 0.7 Å for Ca", "note": "The lattice lengths are the unstrained crystal's, and the bare levels the strained film's.", "hse06_gap_eV": 7.13, "r2scan_rvv10_gap_without_spin_orbit_coupling_eV": 5.76, "spin_orbit_coupling_included": false, "bare_ionisation_energy_eV": 7.58, "bare_electron_affinity_eV": 0.45}, "fit": "1 cell of CaCO₃(21-34) on 1 of In₄Sn₃O₁₂(100), with [01-1-1] along [010], in 77.2 Å² and 272 atoms; the film is strained by −0.1% and −2.9% in the plane and +0.9% along its normal", "values": {"valence_offset_eV": 0.32, "conduction_offset_eV": 4.67, "work_of_separation_J_per_m2": 1.48, "shortest_distance_across_A": 2.18, "interface_dipole_eV": -0.09, "alignment": "staggered (type II), with the lower conduction edge in In₄Sn₃O₁₂ and the higher valence edge in CaCO₃"}, "standard_errors": {}, "definitions": {"valence_offset_eV": "The film's valence edge less the substrate's.", "conduction_offset_eV": "The film's conduction edge less the substrate's.", "work_of_separation_J_per_m2": "The energy to part the interface into two relaxed slabs, with the film still strained.", "shortest_distance_across_A": "The shortest distance between an atom of the substrate and one of the film.", "interface_dipole_eV": "How far joining raises the film's levels against the substrate's, from where a common vacuum level puts them."}, "search": ["the learned potential PET-MAD, with D3's dispersion, relaxed 32 placings, and has a work of separation of 1.45 J/m² for this one", "In₄Sn₃O₁₂ ends, before relaxing and in one cell of its face, in InSnO₄, In₂O₂ at 0.7 Å, SnO₂ at 1.5 Å, InO at 1.9 Å", "CaCO₃ ends, before relaxing and in one cell of its face, in O, O at 0.4 Å, O at 0.8 Å, Ca₂C₂ at 1.2 Å"], "other_endings": [], "bonding": "shortest distance across 2.18 Å (O–In, the film's atom first); contacts within 1.17 times their covalent radii and 0.7 Å of both atoms' shortest: O–In 5.2 per nm² at 2.18–2.42 Å, O–Sn 1.3 per nm² at 2.21 Å, Ca–O 7.8 per nm² at 2.24–2.49 Å", "structure": {"cell_A": [[6.266, 0.0, 0.0], [-2.047, 12.323, 0.0], [0.0, 0.0, 56.0]], "symbols": "O O O O Sn In O O In In O O Sn In O O O O Sn Sn O O O O In Sn O O In In O O In Sn O O O O O O O O Sn In O O In In O O Sn In O O O O Sn Sn O O O O In Sn O O In In O O In Sn O O O O O O O O Sn In O O In In O O Sn In O O O O Sn Sn O O O O In Sn O O In In O O In Sn O O O O O O O O Sn In O O In In O O Sn In O O O O Sn Sn O O O O In Sn O O In In O O In Sn O O O O O O O Ca Ca C C O O O O O O Ca Ca C C O O O O O O Ca Ca C C O O O O O O Ca Ca C C O O O O O O Ca Ca C C O O O O O O Ca Ca C C O O O O O O Ca Ca C C O O O O O O Ca Ca C C O O O O O O Ca Ca C C O O O O O O Ca Ca C C O O O O O O Ca Ca C C O O O O O O Ca Ca C C O O O", "substrate_atoms": 152, "positions_from_the_learned_potential_A": [[3.67, 9.64, 6.91], [0.95, 8.27, 6.82], [2.18, 2.0, 6.91], [4.71, 3.44, 6.98], [-0.74, 9.04, 7.31], [0.42, 2.89, 7.22], [0.59, 5.06, 7.51], [-0.46, 11.16, 7.46], [3.73, 11.54, 7.83], [4.78, 5.36, 7.84], [4.37, 7.37, 8.07], [5.34, 1.2, 8.21], [3.49, 2.38, 8.34], [2.38, 8.5, 8.33], [3.14, 4.43, 8.85], [2.17, 10.65, 8.94], [-0.28, 9.27, 9.29], [0.87, 2.99, 9.33], [0.28, 11.24, 9.39], [1.27, 5.02, 9.43], [2.75, 0.88, 9.6], [1.62, 7.01, 9.71], [-0.71, 5.52, 9.94], [-1.67, 11.81, 9.91], [-1.08, 7.62, 10.27], [-0.09, 1.5, 10.27], [4.46, 2.65, 10.32], [3.34, 8.74, 10.45], [3.12, 10.68, 11.19], [4.15, 4.54, 11.27], [0.93, 11.01, 11.33], [2.02, 4.93, 11.32], [3.16, 1.24, 11.71], [2.18, 7.42, 11.72], [5.12, 0.47, 11.8], [1.1, 1.91, 11.86], [0.2, 8.1, 11.88], [4.07, 6.65, 11.92], [-1.62, 10.74, 12.81], [2.26, 9.26, 12.88], [3.39, 3.13, 12.9], [-0.63, 4.59, 12.93], [0.26, 9.95, 12.98], [1.32, 3.82, 12.99], [2.5, 0.22, 13.45], [1.54, 6.44, 13.45], [0.35, 0.5, 13.47], [-0.67, 6.66, 13.57], [-0.95, 8.62, 14.23], [-0.01, 2.4, 14.34], [4.53, 3.6, 14.51], [3.45, 9.77, 14.53], [4.11, 5.63, 14.8], [3.18, 11.92, 14.86], [0.84, 10.4, 14.95], [1.84, 4.17, 15.08], [3.28, 0.08, 15.32], [2.22, 6.19, 15.39], [3.66, 2.1, 15.63], [2.61, 8.19, 15.76], [0.27, 6.67, 15.85], [1.39, 0.65, 15.9], [0.0, 8.82, 16.18], [0.97, 2.67, 16.2], [5.51, 3.88, 16.37], [4.4, 9.98, 16.48], [4.12, 11.94, 17.14], [5.15, 5.78, 17.24], [1.92, 12.16, 17.26], [3.0, 6.05, 17.26], [4.18, 2.46, 17.71], [3.2, 8.65, 17.73], [-0.14, 1.69, 17.77], [2.11, 3.15, 17.8], [1.19, 9.34, 17.83], [-1.2, 7.86, 17.9], [-0.62, 11.95, 18.79], [3.26, 10.47, 18.86], [4.39, 4.34, 18.88], [0.37, 5.8, 18.91], [1.25, 11.16, 18.95], [2.32, 5.03, 18.97], [2.53, 7.65, 19.42], [3.5, 1.43, 19.42], [1.34, 1.71, 19.45], [0.33, 7.87, 19.55], [0.05, 9.82, 20.2], [0.99, 3.61, 20.31], [-0.74, 4.81, 20.49], [-1.82, 10.98, 20.51], [5.11, 6.84, 20.78], [-0.04, 0.81, 20.84], [1.84, 11.61, 20.92], [2.84, 5.38, 21.06], [4.28, 1.29, 21.3], [3.21, 7.4, 21.36], [4.65, 3.31, 21.6], [3.61, 9.4, 21.74], [1.27, 7.88, 21.82], [2.39, 1.86, 21.88], [1.0, 10.03, 22.15], [1.97, 3.88, 22.17], [0.24, 5.08, 22.34], [-0.87, 11.19, 22.46], [0.9, 0.83, 23.11], [-0.12, 6.99, 23.21], [4.96, 1.04, 23.23], [3.99, 7.26, 23.23], [5.17, 3.67, 23.69], [4.19, 9.86, 23.71], [0.86, 2.9, 23.75], [3.1, 4.36, 23.78], [2.19, 10.55, 23.8], [-0.2, 9.07, 23.87], [2.44, 0.83, 24.75], [4.26, 11.7, 24.81], [-0.88, 5.58, 24.84], [1.36, 7.03, 24.91], [4.32, 0.06, 24.93], [3.33, 6.25, 24.96], [3.52, 8.82, 25.38], [4.5, 2.6, 25.38], [2.36, 2.93, 25.4], [1.33, 9.1, 25.49], [1.1, 11.03, 26.21], [2.03, 4.83, 26.32], [0.29, 5.99, 26.45], [-0.74, 12.17, 26.42], [-0.17, 8.04, 26.82], [0.96, 1.99, 26.76], [4.84, 0.52, 26.94], [3.8, 6.62, 27.09], [5.28, 2.48, 27.26], [4.16, 8.62, 27.33], [-0.63, 4.49, 27.45], [4.49, 10.66, 27.53], [2.24, 9.09, 27.77], [3.38, 3.07, 27.82], [2.13, 11.26, 28.19], [2.99, 5.1, 28.22], [1.16, 6.25, 28.39], [2.13, 0.03, 28.42], [1.84, 2.06, 28.86], [0.7, 8.23, 28.92], [-0.27, 2.37, 29.21], [-1.36, 8.76, 29.27], [-0.17, 4.6, 29.58], [-1.05, 10.87, 29.5], [1.82, 4.07, 29.71], [4.21, 5.35, 29.79], [3.41, 11.62, 29.95], [0.86, 10.24, 29.74], [0.47, 11.2, 49.18], [1.43, 2.95, 48.59], [1.59, 5.13, 49.04], [0.76, 6.94, 48.02], [1.93, 0.84, 48.02], [0.27, 10.45, 48.2], [1.33, 4.17, 48.27], [4.78, 6.72, 47.76], [0.16, 9.16, 48.23], [3.37, 11.18, 47.2], [0.05, 11.01, 47.01], [-0.15, 0.97, 47.1], [0.88, 4.46, 47.03], [5.34, 3.06, 46.49], [4.51, 9.26, 46.62], [4.53, 6.28, 46.59], [3.55, 12.24, 46.55], [3.21, 1.94, 46.33], [4.16, 5.06, 46.38], [1.62, 7.03, 45.91], [4.64, 7.09, 45.6], [2.39, 9.06, 45.48], [3.2, 12.31, 45.31], [1.26, 11.04, 45.05], [2.22, 4.94, 45.08], [2.77, 1.85, 45.12], [1.78, 8.02, 45.09], [-0.82, 10.01, 44.64], [2.2, 0.78, 44.73], [-0.31, 2.79, 44.29], [2.91, 2.84, 44.31], [0.24, 4.89, 43.84], [1.29, 7.94, 43.9], [-0.82, 6.87, 43.47], [0.2, 0.68, 43.49], [-1.34, 9.92, 43.47], [-0.31, 3.79, 43.48], [3.36, 5.79, 43.13], [4.37, 8.83, 43.1], [1.79, 10.85, 42.76], [-1.3, 10.93, 42.68], [4.43, 0.63, 42.34], [5.44, 3.67, 42.31], [3.36, 2.61, 41.95], [2.34, 8.78, 41.95], [2.85, 5.7, 41.94], [1.83, 11.85, 41.95], [1.29, 1.56, 41.58], [2.3, 4.6, 41.56], [-0.28, 6.63, 41.22], [2.9, 6.7, 41.13], [0.32, 8.73, 40.8], [1.32, 11.76, 40.77], [-0.75, 10.71, 40.41], [0.27, 4.55, 40.41], [0.78, 1.47, 40.4], [-0.24, 7.63, 40.41], [3.44, 9.66, 40.04], [0.23, 0.37, 40.02], [3.92, 2.4, 39.68], [0.83, 2.47, 39.59], [4.51, 4.5, 39.26], [-0.75, 7.54, 39.23], [3.44, 6.48, 38.86], [4.47, 0.32, 38.87], [2.93, 9.57, 38.86], [3.96, 3.4, 38.87], [1.37, 5.43, 38.5], [2.38, 8.47, 38.47], [-0.2, 10.5, 38.14], [2.98, 10.57, 38.05], [2.45, 0.27, 37.71], [3.45, 3.31, 37.69], [1.38, 2.26, 37.32], [0.35, 8.42, 37.33], [0.86, 5.34, 37.32], [-0.16, 11.5, 37.33], [5.57, 1.2, 36.96], [0.31, 4.24, 36.93], [4.0, 6.27, 36.6], [0.91, 6.34, 36.51], [4.6, 8.37, 36.17], [-0.64, 11.41, 36.14], [3.51, 10.36, 35.76], [4.63, 4.14, 35.72], [5.01, 1.09, 35.79], [4.1, 7.26, 35.76], [1.51, 9.13, 35.44], [2.37, 12.3, 35.49], [2.1, 2.29, 35.19], [5.04, 2.04, 34.96], [2.86, 4.15, 34.19], [3.7, 7.12, 34.56], [1.61, 6.1, 34.37], [2.47, 0.16, 34.21], [0.95, 9.15, 34.28], [2.33, 2.96, 34.12], [-0.04, 4.49, 33.89], [0.43, 8.08, 33.81], [3.97, 9.9, 33.49], [0.96, 10.24, 33.6], [-1.59, 11.97, 33.03], [2.11, 2.45, 32.98], [5.77, 1.32, 31.33], [4.81, 7.85, 32.36], [-0.61, 4.6, 32.76], [-1.66, 10.73, 32.73], [3.56, 0.22, 32.04], [-0.56, 3.65, 31.86], [1.9, 6.05, 32.09], [4.94, 5.62, 32.47], [2.61, 8.06, 31.45], [-1.2, 10.22, 31.62], [2.12, 10.33, 31.57], [3.19, 4.19, 31.56], [2.92, 0.94, 31.19], [1.7, 7.16, 31.5], [1.7, 0.71, 30.87], [3.54, 1.9, 30.6], [0.55, 7.37, 30.93]], "relaxed_positions_A": [[3.67, 9.64, 6.91], [0.95, 8.27, 6.82], [2.18, 2.0, 6.91], [4.71, 3.44, 6.98], [-0.74, 9.04, 7.31], [0.42, 2.89, 7.22], [0.59, 5.06, 7.51], [-0.46, 11.16, 7.46], [3.73, 11.54, 7.83], [4.78, 5.36, 7.84], [4.37, 7.37, 8.07], [5.34, 1.2, 8.21], [3.49, 2.38, 8.34], [2.38, 8.5, 8.33], [3.14, 4.43, 8.85], [2.17, 10.65, 8.94], [-0.28, 9.27, 9.29], [0.87, 2.99, 9.33], [0.28, 11.24, 9.39], [1.27, 5.02, 9.43], [2.75, 0.88, 9.6], [1.62, 7.01, 9.71], [-0.71, 5.52, 9.94], [-1.67, 11.81, 9.91], [-1.08, 7.62, 10.27], [-0.09, 1.5, 10.27], [4.46, 2.65, 10.32], [3.34, 8.74, 10.45], [3.12, 10.68, 11.19], [4.15, 4.54, 11.27], [0.93, 11.01, 11.33], [2.02, 4.93, 11.32], [3.16, 1.24, 11.71], [2.18, 7.42, 11.72], [5.12, 0.47, 11.8], [1.1, 1.91, 11.86], [0.2, 8.1, 11.88], [4.07, 6.65, 11.92], [-1.62, 10.74, 12.81], [2.26, 9.26, 12.88], [3.39, 3.13, 12.9], [-0.63, 4.59, 12.93], [0.26, 9.95, 12.98], [1.32, 3.82, 12.99], [2.5, 0.22, 13.45], [1.54, 6.44, 13.45], [0.35, 0.5, 13.47], [-0.67, 6.66, 13.57], [-0.95, 8.62, 14.23], [-0.01, 2.4, 14.34], [4.53, 3.6, 14.51], [3.45, 9.77, 14.53], [4.11, 5.63, 14.8], [3.18, 11.92, 14.86], [0.84, 10.4, 14.95], [1.84, 4.17, 15.08], [3.28, 0.08, 15.32], [2.22, 6.19, 15.39], [3.66, 2.1, 15.63], [2.61, 8.19, 15.76], [0.27, 6.67, 15.85], [1.39, 0.65, 15.9], [0.0, 8.82, 16.18], [0.97, 2.67, 16.2], [5.51, 3.88, 16.37], [4.4, 9.98, 16.48], [4.12, 11.94, 17.14], [5.15, 5.78, 17.24], [1.92, 12.16, 17.26], [3.0, 6.05, 17.26], [4.18, 2.46, 17.71], [3.2, 8.65, 17.73], [-0.14, 1.69, 17.77], [2.11, 3.15, 17.8], [1.19, 9.34, 17.83], [-1.2, 7.86, 17.9], [-0.62, 11.95, 18.79], [3.26, 10.47, 18.86], [4.39, 4.34, 18.88], [0.37, 5.8, 18.91], [1.25, 11.16, 18.95], [2.32, 5.03, 18.97], [2.53, 7.65, 19.42], [3.5, 1.43, 19.42], [1.34, 1.71, 19.45], [0.33, 7.87, 19.55], [0.05, 9.82, 20.2], [0.99, 3.61, 20.31], [-0.74, 4.81, 20.49], [-1.82, 10.98, 20.51], [5.11, 6.84, 20.78], [-0.04, 0.81, 20.84], [1.84, 11.61, 20.92], [2.84, 5.38, 21.06], [4.28, 1.29, 21.3], [3.21, 7.4, 21.36], [4.65, 3.31, 21.6], [3.61, 9.4, 21.74], [1.27, 7.88, 21.82], [2.39, 1.86, 21.88], [1.0, 10.03, 22.15], [1.97, 3.88, 22.17], [0.24, 5.08, 22.34], [-0.87, 11.19, 22.46], [0.9, 0.83, 23.11], [-0.12, 6.99, 23.21], [4.96, 1.04, 23.23], [3.99, 7.26, 23.23], [5.17, 3.67, 23.69], [4.19, 9.86, 23.71], [0.86, 2.9, 23.75], [3.1, 4.36, 23.78], [2.19, 10.55, 23.8], [-0.2, 9.07, 23.87], [2.44, 0.83, 24.74], [4.25, 11.69, 24.81], [-0.88, 5.57, 24.85], [1.36, 7.02, 24.9], [4.31, 0.06, 24.93], [3.32, 6.25, 24.96], [3.54, 8.82, 25.37], [4.51, 2.59, 25.37], [2.36, 2.93, 25.41], [1.33, 9.09, 25.5], [1.1, 11.03, 26.19], [2.02, 4.83, 26.29], [0.28, 5.99, 26.45], [-0.75, 12.17, 26.41], [-0.18, 8.04, 26.81], [0.95, 1.99, 26.74], [4.83, 0.52, 26.93], [3.81, 6.61, 27.07], [5.27, 2.48, 27.26], [4.16, 8.61, 27.33], [-0.61, 4.49, 27.45], [4.49, 10.65, 27.53], [2.24, 9.08, 27.74], [3.37, 3.07, 27.78], [2.13, 11.26, 28.19], [2.96, 5.1, 28.2], [1.18, 6.27, 28.35], [2.13, 0.03, 28.4], [1.83, 2.07, 28.86], [0.7, 8.24, 28.92], [-0.29, 2.36, 29.2], [-1.37, 8.76, 29.24], [-0.2, 4.59, 29.6], [-1.06, 10.86, 29.49], [1.79, 4.08, 29.68], [4.18, 5.35, 29.77], [3.4, 11.6, 29.96], [0.86, 10.25, 29.7], [0.44, 11.19, 49.13], [1.4, 2.95, 48.54], [1.56, 5.13, 48.99], [0.73, 6.94, 47.97], [1.9, 0.84, 47.97], [0.24, 10.45, 48.14], [1.3, 4.17, 48.21], [4.75, 6.72, 47.71], [0.13, 9.16, 48.17], [3.35, 11.18, 47.15], [0.02, 11.01, 46.96], [-0.18, 0.97, 47.05], [0.85, 4.46, 46.98], [5.31, 3.06, 46.44], [4.48, 9.26, 46.57], [4.5, 6.28, 46.54], [3.52, 12.24, 46.5], [3.18, 1.94, 46.28], [4.13, 5.06, 46.32], [1.59, 7.03, 45.86], [4.61, 7.09, 45.55], [2.36, 9.06, 45.43], [3.17, 12.31, 45.26], [1.23, 11.04, 45.0], [2.19, 4.94, 45.03], [2.74, 1.85, 45.07], [1.75, 8.02, 45.04], [-0.85, 10.01, 44.59], [2.17, 0.78, 44.68], [-0.34, 2.79, 44.24], [2.88, 2.84, 44.26], [0.21, 4.89, 43.79], [1.26, 7.94, 43.85], [-0.85, 6.87, 43.42], [0.17, 0.68, 43.44], [-1.37, 9.92, 43.42], [-0.34, 3.79, 43.42], [3.33, 5.79, 43.07], [4.34, 8.83, 43.04], [1.76, 10.85, 42.71], [-1.33, 10.93, 42.62], [4.4, 0.63, 42.28], [5.41, 3.67, 42.26], [3.33, 2.61, 41.89], [2.31, 8.78, 41.9], [2.82, 5.7, 41.89], [1.8, 11.85, 41.9], [1.26, 1.56, 41.53], [2.27, 4.6, 41.5], [-0.31, 6.63, 41.16], [2.87, 6.7, 41.08], [0.29, 8.73, 40.74], [1.29, 11.76, 40.72], [-0.78, 10.71, 40.35], [0.24, 4.55, 40.35], [0.75, 1.47, 40.35], [-0.27, 7.63, 40.36], [3.41, 9.66, 39.99], [0.2, 0.37, 39.96], [3.89, 2.4, 39.62], [0.8, 2.47, 39.54], [4.49, 4.5, 39.2], [-0.77, 7.54, 39.17], [3.42, 6.48, 38.81], [4.44, 0.32, 38.81], [2.9, 9.57, 38.81], [3.93, 3.4, 38.82], [1.34, 5.43, 38.45], [2.35, 8.47, 38.42], [-0.23, 10.5, 38.08], [2.95, 10.57, 38.0], [2.42, 0.27, 37.66], [3.42, 3.31, 37.63], [1.35, 2.26, 37.27], [0.32, 8.42, 37.27], [0.83, 5.34, 37.27], [-0.19, 11.5, 37.28], [5.54, 1.2, 36.91], [0.28, 4.24, 36.88], [3.97, 6.27, 36.54], [0.88, 6.34, 36.46], [4.57, 8.37, 36.12], [-0.68, 11.42, 36.09], [3.48, 10.35, 35.72], [4.6, 4.13, 35.7], [4.99, 1.08, 35.74], [4.08, 7.26, 35.71], [1.51, 9.07, 35.4], [2.35, 12.3, 35.43], [2.1, 2.32, 35.14], [5.02, 2.03, 34.9], [2.85, 4.15, 34.1], [3.7, 7.12, 34.5], [1.61, 6.12, 34.35], [2.43, 0.17, 34.21], [0.94, 9.14, 34.25], [2.3, 2.97, 34.06], [-0.06, 4.51, 33.85], [0.42, 8.09, 33.72], [3.88, 9.9, 33.38], [0.9, 10.26, 33.62], [-1.62, 11.96, 32.98], [2.06, 2.43, 32.94], [5.75, 1.31, 31.36], [4.77, 7.84, 32.34], [-0.63, 4.6, 32.72], [-1.69, 10.73, 32.68], [3.53, 0.22, 32.02], [-0.55, 3.66, 31.81], [1.89, 6.06, 32.06], [4.91, 5.6, 32.44], [2.57, 8.06, 31.35], [-1.13, 10.22, 31.61], [2.04, 10.32, 31.6], [3.16, 4.19, 31.56], [2.9, 0.95, 31.17], [1.68, 7.14, 31.44], [1.68, 0.72, 30.82], [3.53, 1.9, 30.58], [0.51, 7.32, 30.88]], "largest_force_eV_per_A": 0.193}, "notes_on_the_results": {"warnings": ["The joined cell has rearranged, moving an atom of O in CaCO₃ by 1.8 Å, and another search could end elsewhere.", "Alone, the slab of CaCO₃ has rearranged, moving an atom of O by 2.1 Å. Its bare levels are that slab's, and the work is measured against it."]}, "run_times": ["structure search with the learned potential PET-MAD and D3 (272 atoms): 1,373 s on 16 vCPUs (AMD EPYC).", "r²SCAN+rVV10 potentials and edges of a bulk crystal in our DFT code, 2 runs (10 to 38 atoms): 12 to 14 s each on 16 vCPUs (AMD EPYC, Intel Xeon).", "HSE06 band edges of a bulk crystal in our DFT code (38 atoms): 17 s on 60 vCPUs (AMD EPYC).", "HSE06 band edges of a bulk crystal in our DFT code (10 atoms): 6 s on 16 vCPUs (AMD EPYC).", "r²SCAN+rVV10 relaxation of a slab in our DFT code, 3 runs (120 to 272 atoms): 90 to 2,950 s each on 16 vCPUs (AMD EPYC).", "r²SCAN+rVV10 single point of a slab in our DFT code, 3 runs (120 to 272 atoms): 73 to 357 s each on 16 vCPUs (AMD EPYC, Intel Xeon)."]}